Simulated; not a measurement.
{"material": "P6₃/mmc Pr(0001) on P-3m1 BaMg₂Sb₂(0001)", "family": "metals on semiconductors and insulators", "design": {"substrate": "BaMg2Sb2", "film": "Pr", "fit": 1}, "method": "One abrupt interface between two stoichiometric slabs in vacuum, at 0 K, with the film strained to the substrate. Indices are on the axes of each space group's standard setting. Each crystal was relaxed beforehand in r²SCAN+rVV10 in VASP. The learned potential PET-MAD ranked its faces and endings, and with D3 chose the arrangement, and but for magnetic metals and some other magnets set the film's thinning and inner displacements and each slab's far face, which DFT holds as they are. r²SCAN+rVV10 in our DFT code (PAW, 480 eV, dipole correction) relaxed up to 6 Å on each side of the interface, and the same atoms of each slab alone, for up to three pairs of endings. The values are those of the pair with the highest work of separation less the cost of its two cuts, which is the potential's less what the bare slabs gain in DFT. Band edges are those of the unstrained bulk crystals in HSE06, plus any spin–orbit shift from r²SCAN in VASP, lined up by the atoms' potentials in each slab's middle, and followed to the interface along any field there.", "check_against_measurements": {"summary": "The barriers were compared with published measurements on 249 pairs, whatever face was measured and with a pair's two barriers related by its measured gap, and were 0.45 eV off for electrons and 0.53 for holes (root mean square), with the largest misses on wide gaps. Their differences between two substrates under one metal beat predicting none, though for electrons only narrowly without the gaps of over 5 eV, but those between two metals on one substrate didn't: they were 0.44 eV off against 0.38, though 70% of those measured at 0.2 eV or more had the right sign. The works were compared with those of 62 pairs, mostly from liquid drops on ceramics or glass and then raised by 28% (the median by which the solid metals' calculated surface energies exceed their liquids' measured surface tensions), and were 0.76 J/m² too high on average, most of all on nitrides, SiC and diamond, and their differences were worse than predicting none (1.04 against 0.54 J/m²). The dipole is unchecked. Where two metals' barriers were calculated to differ by 0.65 eV or more, the measured difference was typically a third of that, so a ranking of metals is the calculation's, and may not hold in real contacts. The 25 electron barriers that were calculated at 0.6 eV or less, with 1.5 eV or more for holes, were 0.5 eV too low on average. About a fifth of the library was added after this comparison: most of its magnets, ordered alloys and semimetals, every crystal of over 24 atoms, and those with Pr, Nd or a noble gas. Eleven electron barriers with those metals, seven of them Cr's, were then 0.77 eV off, or 0.43 without Cr on BN, which was 2.2 eV too low. Three more were stopped unfinished.", "properties": {"electron barrier": {"bar": "missed, with an error in a change of substrate of 0.63 eV, against a bar of 0.40 and 1.31 for predicting no change", "least_change_taken_as_resolved": "0.65 eV"}, "hole barrier": {"bar": "missed, with an error in a change of substrate of 0.80 eV, against a bar of 0.40 and 1.71 for predicting no change", "least_change_taken_as_resolved": "0.8 eV"}}, "failed": {"a barrier's change between two metals on one substrate": "an error of 0.44 eV, against a bar of 0.40 and 0.38 for predicting no change", "work of separation": "an error in a change of 1.04 J/m², against a bar of 0.45 and 0.54 for predicting no change"}}, "known_limit": "Against measurements of liquid metals on crystals with a gap, this method's works of separation did worse than predicting no change. They are those of ideal, clean faces, and can be many times the measured ones, above all on diamond, SiC and nitrides.", "warnings": ["The 4f electrons of Pr are held in the core, as for a trivalent atom, by pslibrary's PAW files with an added f projector that was set by agreement with VASP.", "Nothing tests how far the two crystals would react in time, or whether this interface could be grown. Other faces, endings or oxygen contents can give very different values."], "caution": "Some of these results are doubtful; see the notes after them.", "substrate": {"formula": "BaMg2Sb2", "space_group": "P-3m1", "lattice_lengths_A": [4.776, 4.776, 8.149], "face": "(0001)", "cells_in_the_ending": 1, "outer_planes_before_relaxing": "Mg, Sb at 0.9 Å", "on_the_relaxed_bare_face": "each element's outermost atom lies at a depth of 0.0 Å for Mg, 0.5 Å for Sb and 2.8 Å for Ba", "hse06_gap_eV": 1.17, "r2scan_rvv10_gap_without_spin_orbit_coupling_eV": 1.16, "spin_orbit_coupling_included": true, "bare_ionisation_energy_eV": 4.18, "bare_electron_affinity_eV": 3.01}, "film": {"formula": "Pr", "space_group": "P6_3/mmc", "lattice_lengths_A": [3.727, 3.727, 11.948], "face": "(0001)", "cells_in_the_ending": 1, "outer_planes_before_relaxing": "Pr, Pr at 3.0 Å", "note": "The lattice lengths are the unstrained crystal's, and the bare levels the strained film's.", "bare_work_function_eV": 3.4}, "fit": "7 cells of Pr(0001) on 4 of BaMg₂Sb₂(0001), with [1-540] along [11-20], in 79.0 Å² and 88 atoms; the film is strained by −3.1% and −3.1% in the plane and +4.9% along its normal", "values": {"electron_barrier_eV": 0.27, "hole_barrier_eV": 0.9, "work_of_separation_J_per_m2": 1.46, "shortest_distance_across_A": 3.2, "interface_dipole_eV": 0.12}, "standard_errors": {}, "definitions": {"electron_barrier_eV": "The substrate's conduction edge less the Fermi level.", "hole_barrier_eV": "The Fermi level less the substrate's valence edge.", "work_of_separation_J_per_m2": "The energy to part the interface into two relaxed slabs, with the film still strained.", "shortest_distance_across_A": "The shortest distance between an atom of the substrate and one of the film.", "interface_dipole_eV": "How far joining raises the film's levels against the substrate's, from where a common vacuum level puts them."}, "search": ["the learned potential PET-MAD, with D3's dispersion, relaxed 32 placings, and has a work of separation of 1.41 J/m² for this one", "BaMg₂Sb₂ ends, before relaxing and in one cell of its face, in Mg, Sb at 0.9 Å", "Pr ends, before relaxing and in one cell of its face, in Pr, Pr at 3.0 Å", "the potential has no spin, and was given La in place of Pr"], "other_endings": [], "bonding": "shortest distance across 3.20 Å (Pr–Mg, the film's atom first); contacts within 1.17 times their covalent radii and 0.7 Å of both atoms' shortest: Pr–Mg 19.0 per nm² at 3.20–3.72 Å, Pr–Sb 7.6 per nm² at 3.28–3.50 Å", "structure": {"cell_A": [[9.552, 0.0, 0.0], [-4.776, 8.272, 0.0], [0.0, 0.0, 48.0]], "symbols": "Mg Sb Ba Sb Mg Mg Sb Ba Sb Mg Mg Sb Ba Sb Mg Mg Sb Ba Sb Mg Mg Sb Ba Sb Mg Mg Sb Ba Sb Mg Mg Sb Ba Sb Mg Mg Sb Ba Sb Mg Mg Sb Ba Sb Mg Mg Sb Ba Sb Mg Mg Sb Ba Sb Mg Mg Sb Ba Sb Mg Pr Pr Pr Pr Pr Pr Pr Pr Pr Pr Pr Pr Pr Pr Pr Pr Pr Pr Pr Pr Pr Pr Pr Pr Pr Pr Pr Pr", "substrate_atoms": 60, "positions_from_the_learned_potential_A": [[2.38, 1.38, 7.18], [-0.0, 2.76, 7.71], [0.0, 0.0, 10.02], [2.39, 1.38, 12.2], [0.0, 2.76, 13.08], [2.39, 1.38, 15.09], [0.0, 2.76, 15.97], [0.0, 0.0, 18.16], [2.39, 1.38, 20.35], [0.0, 2.76, 21.22], [2.39, 1.38, 23.24], [0.0, 2.76, 24.12], [-4.76, 8.27, 26.26], [2.16, 1.49, 28.67], [-0.36, 2.97, 29.78], [-0.0, 5.52, 7.18], [-2.39, 6.89, 7.71], [-2.39, 4.14, 10.02], [0.0, 5.51, 12.2], [-2.39, 6.89, 13.08], [0.0, 5.51, 15.09], [-2.39, 6.89, 15.97], [-2.39, 4.14, 18.16], [0.0, 5.51, 20.35], [-2.39, 6.89, 21.22], [0.0, 5.51, 23.24], [-2.39, 6.89, 24.12], [7.16, 4.14, 26.24], [0.03, 5.46, 28.41], [-2.24, 6.93, 29.27], [7.16, 1.38, 7.18], [4.77, 2.76, 7.71], [4.78, 0.0, 10.02], [7.16, 1.38, 12.2], [4.78, 2.76, 13.08], [7.16, 1.38, 15.09], [4.78, 2.76, 15.97], [4.78, -0.0, 18.16], [7.16, 1.38, 20.35], [4.78, 2.76, 21.22], [7.16, 1.38, 23.24], [4.78, 2.76, 24.12], [4.75, 0.01, 26.24], [7.22, 1.4, 28.42], [4.78, 2.59, 29.23], [4.77, 5.52, 7.18], [2.39, 6.89, 7.71], [2.39, 4.14, 10.02], [4.78, 5.51, 12.2], [2.39, 6.89, 13.08], [4.78, 5.51, 15.09], [2.39, 6.89, 15.97], [2.39, 4.14, 18.16], [4.78, 5.51, 20.35], [2.39, 6.89, 21.22], [4.78, 5.51, 23.24], [2.39, 6.89, 24.12], [2.39, 4.11, 26.26], [4.78, 5.52, 28.65], [2.27, 6.97, 29.17], [4.53, 0.59, 40.82], [5.89, 2.16, 37.86], [3.84, 2.61, 34.47], [6.62, 1.12, 31.75], [1.8, 2.95, 40.82], [3.16, 4.52, 37.86], [1.19, 4.8, 35.1], [2.59, 4.27, 31.08], [-3.66, 7.68, 40.82], [2.48, 0.98, 37.86], [0.59, 0.73, 35.15], [3.08, 0.95, 31.92], [-0.93, 5.31, 40.82], [0.43, 6.89, 37.86], [-1.78, 7.0, 34.51], [0.02, 6.12, 31.74], [7.94, 1.77, 40.82], [-0.25, 3.34, 37.86], [6.98, 3.72, 35.04], [-0.21, 2.87, 33.13], [2.48, 6.49, 40.82], [3.84, 8.07, 37.86], [6.5, 0.22, 34.66], [4.78, 8.04, 31.12], [5.21, 4.13, 40.82], [-2.98, 5.71, 37.86], [3.97, 6.16, 34.26], [6.15, 4.62, 31.74]], "relaxed_positions_A": [[2.38, 1.38, 7.18], [-0.0, 2.76, 7.71], [0.0, 0.0, 10.02], [2.39, 1.38, 12.2], [0.0, 2.76, 13.08], [2.39, 1.38, 15.09], [0.0, 2.76, 15.97], [0.0, 0.0, 18.16], [2.39, 1.38, 20.35], [0.0, 2.76, 21.22], [2.39, 1.38, 23.24], [0.0, 2.76, 24.12], [-4.78, 8.28, 26.3], [2.29, 1.43, 28.56], [-0.11, 2.79, 29.66], [-0.0, 5.52, 7.18], [-2.39, 6.89, 7.71], [-2.39, 4.14, 10.02], [0.0, 5.51, 12.2], [-2.39, 6.89, 13.08], [0.0, 5.51, 15.09], [-2.39, 6.89, 15.97], [-2.39, 4.14, 18.16], [0.0, 5.51, 20.35], [-2.39, 6.89, 21.22], [0.0, 5.51, 23.24], [-2.39, 6.89, 24.12], [7.16, 4.14, 26.31], [0.01, 5.46, 28.51], [-2.28, 6.95, 29.28], [7.16, 1.38, 7.18], [4.77, 2.76, 7.71], [4.78, 0.0, 10.02], [7.16, 1.38, 12.2], [4.78, 2.76, 13.08], [7.16, 1.38, 15.09], [4.78, 2.76, 15.97], [4.78, 0.0, 18.16], [7.16, 1.38, 20.35], [4.78, 2.76, 21.22], [7.16, 1.38, 23.24], [4.78, 2.76, 24.12], [4.76, 0.0, 26.29], [7.2, 1.4, 28.49], [4.78, 2.65, 29.25], [4.77, 5.52, 7.18], [2.39, 6.89, 7.71], [2.39, 4.14, 10.02], [4.78, 5.51, 12.2], [2.39, 6.89, 13.08], [4.78, 5.51, 15.09], [2.39, 6.89, 15.97], [2.39, 4.14, 18.16], [4.78, 5.51, 20.35], [2.39, 6.89, 21.22], [4.78, 5.51, 23.24], [2.39, 6.89, 24.12], [2.38, 4.14, 26.3], [4.76, 5.53, 28.7], [2.26, 6.97, 29.22], [4.37, 0.22, 40.97], [5.74, 1.8, 38.01], [3.69, 2.35, 34.82], [6.53, 1.13, 31.71], [1.64, 2.58, 40.97], [3.01, 4.16, 38.01], [0.97, 4.7, 35.17], [2.76, 4.34, 31.25], [-3.82, 7.31, 40.97], [2.32, 0.61, 38.01], [0.34, 0.89, 35.18], [2.95, 1.0, 31.74], [-1.09, 4.95, 40.97], [0.28, 6.52, 38.01], [-1.95, 6.88, 34.71], [0.07, 6.24, 31.75], [7.78, 1.4, 40.97], [-0.41, 2.98, 38.01], [6.88, 3.43, 35.14], [-0.22, 2.83, 32.86], [2.32, 6.13, 40.97], [3.69, 7.7, 38.01], [6.37, -0.12, 35.03], [4.72, 7.75, 31.37], [5.05, 3.77, 40.97], [-3.13, 5.34, 38.01], [4.18, 5.86, 34.67], [6.29, 4.65, 31.72]], "largest_force_eV_per_A": 0.068}, "notes_on_the_results": {"warnings": ["In the joined cell, through much of the slab of Pr, some distances between neighbours have changed by about 0.3 Å beyond any strain, so it may no longer have the structure that is named."]}, "run_times": ["structure search with the learned potential PET-MAD and D3 (88 atoms): 100 s on 16 vCPUs (AMD EPYC).", "r²SCAN+rVV10 potentials and edges of a bulk crystal in our DFT code (5 atoms): 6 s on 16 vCPUs (AMD EPYC).", "HSE06 band edges of a bulk crystal in our DFT code (5 atoms): 8 s on 16 vCPUs (AMD EPYC).", "r²SCAN+rVV10 relaxation of a slab in our DFT code, 2 runs (60 to 88 atoms): 54 to 1,281 s each on 16 vCPUs (Intel Xeon).", "r²SCAN+rVV10 single point of a slab in our DFT code, 2 runs (60 to 88 atoms): 212 to 372 s each on 16 vCPUs (Intel Xeon).", "r²SCAN+rVV10 relaxation of a slab in our DFT code (28 atoms): 688 s on 16 vCPUs (Intel Xeon).", "r²SCAN+rVV10 single point of a slab in our DFT code (28 atoms): 260 s on 16 vCPUs (Intel Xeon)."]}